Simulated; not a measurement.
{"property": "nucleation of a metal on a surface: a small cluster, flat against heaped", "metal": "In", "atoms": 3, "substrate": "Si(111), with one H on each top Si atom", "series": ["In clusters on Si(111), with one H on each top Si atom, by the number of atoms", "Clusters of 3 atoms on Si(111), with one H on each top Si atom, by the metal", "Clusters of 3 In atoms, by the substrate"], "slab": "The slab was cut from the bulk crystal, with 3 bilayers and an H-capped back. The lowest bilayer and its H are held. Its cell has 72 atoms.", "method": "Plane-wave PAW DFT, with a dipole correction, a 2×2 k-mesh and 0.03 eV of Gaussian smearing, from which the energies are extrapolated to none. r²SCAN+rVV10 (cutoff 510 eV) chose the structures. PBEsol (510 eV) and rev-vdW-DF2 (510 eV) relaxed those again wherever they give a value, with no wider search. All are on r²SCAN+rVV10's lattice. In the DFT code each final energy had a search for lower electronic states with collinear spins, which doesn't try every magnetic order. There is no spin–orbit, zero-point or thermal term, and no vibrations were calculated. The free atom is in each method's lowest state, which needn't be the real atom's.", "search": "The learned potentials PET-MAD-S v1.6.0 and PET-OMat-S v1.0.0 (with D3) and a third one relaxed 370 random, grown and altered starts, and any that split or came within 4.3 Å of its periodic image was dropped. r²SCAN+rVV10 at 450 eV on a 1×1 k-mesh shifted off Γ began to relax 18 of their low structures, and went on with 9, of which 4 had the full settings. A potential also chose some of the relaxations' steps, but every structure here ends on DFT's own forces (at most 0.06 eV/Å, or 0.08 in the other relaxed methods).", "definitions": "A cluster is heaped if an atom sits on top of others, or stands over 1.2 Å above one and clearly further from the slab, so an upright one counts. Any other is called flat, and can be tilted, puckered or even three-dimensional. Either may be a saddle. One under which a bond of the slab has parted counts apart, as reacted. Reactions, alloying and defects weren't searched for. But for their difference, the energies are of the lower of flat and heaped, and a positive binding is a gain.", "known_errors": "This method missed our own marks against measurements. In r²SCAN+rVV10, dimers' binding on metals had a median error of 47% (0.09 eV; always guessing the measured median gives 34%), too strong in 6 of 14, with the right sign in 10 of 11 changes over 0.1 eV. Lone atoms' binding, nearly all on metals, had a median error of 26% (0.53 eV; always guessing the measured median gives 15%), too strong in 21 of 26, with the right sign in 48 of 62 changes over 0.1 eV. Whether the flat cluster of six is the lower gave the observed wetting in 50 of 59 pairs, and wrongly said 'wets' in 9 and 'does not wet' in 0, while guessing that metals alone are wetted gets 50. No nitride, silica or passivated face was among these. A search of twice the effort from another seed, on 25 random pairs of this sort, ended over 0.1 eV lower for 8 of 129 structures and as much higher for 1 (by at most 1.2 eV, or 11% of that one's binding against free atoms). It found 6 forms that the first hadn't, and missed 3. With a denser mesh (and a metal one layer thicker) or a wider sheet, the binding per atom of 12 clusters of four against free atoms moved by at most 0.09 eV (2%). Heaped less flat moved by at most 0.11 eV (10% of its mean size), but for one case whose new search missed the lowest heap, by 2.0 eV.", "doubts": ["Some of these results are doubtful; see the notes after them."], "energies_eV": {"heaped less flat, for the whole cluster (positive if flat is lower)": {"r²SCAN+rVV10": 0.05, "PBEsol": 0.36, "rev-vdW-DF2": 0.11}, "binding per atom, against lone adatoms": {"r²SCAN+rVV10": 0.48, "PBEsol": 0.34, "rev-vdW-DF2": 0.41}, "binding of the last atom, against a lone adatom": {"r²SCAN+rVV10": 0.89, "PBEsol": 0.77, "rev-vdW-DF2": 0.82}, "binding per atom, against free atoms": {"r²SCAN+rVV10": 1.24, "PBEsol": 1.43, "rev-vdW-DF2": 1.2}}, "agreement_on_the_sign": {"heaped less flat, for the whole cluster (positive if flat is lower)": "too close to tell, as a value is within 0.05 eV of zero", "binding per atom, against lone adatoms": "all 3 methods agree"}, "reacted_over_the_lowest_intact_in_r²SCAN+rVV10_eV": -0.85, "structures_in_r²SCAN+rVV10": {"surface_cell_ang": [[11.53, 0.0], [-5.77, 9.99]], "flat": {"shape": "a line", "raised_atoms": 0, "distances_between_neighbours_ang": [3.04, 3.04], "each_atom's_nearest_in_the_slab_ang": ["H 2.43, H 2.59", "H 2.08", "H 2.43, H 2.59"], "heights_over_the_clean_slab's_highest_atom_but_H_ang": [3.0, 2.74, 3.0], "largest_move_of_a_slab_atom_but_H_ang": 0.13, "bader_charge_e": 0.55, "atoms'_Hirshfeld_moments_muB": [-0.1, -0.3, -0.1], "moment_of_the_cell_muB": -1.0, "highest_filled_and_lowest_empty_level_on_the_mesh_from_the_vacuum_eV": [-3.53, -3.39], "binding_within_the_cluster_lifted_off_and_frozen_eV": 2.81, "binding_of_that_frozen_cluster_to_the_slab_eV": 0.91, "distance_to_its_periodic_image_ang": 5.6, "atoms_from_its_middle_ang": ["In 1.35 2.67 0.09", "In 0.30 -0.17 -0.17", "In -1.64 -2.50 0.09"], "nearest_slab_atoms_ang": ["H 1.72 -1.00 -1.45", "H 3.25 2.55 -1.42", "H -0.59 -4.08 -1.42", "H -2.78 -0.72 -1.41", "H -0.76 2.78 -1.41", "Si 1.33 -0.77 -2.94"]}, "heaped": {"shape": "planar", "raised_atoms": 1, "distances_between_neighbours_ang": [2.94, 2.95, 3.42], "each_atom's_nearest_in_the_slab_ang": ["H 4.21", "H 2.48", "H 2.51"], "heights_over_the_clean_slab's_highest_atom_but_H_ang": [5.69, 3.39, 3.23], "largest_move_of_a_slab_atom_but_H_ang": 0.03, "bader_charge_e": 0.23, "atoms'_Hirshfeld_moments_muB": [1.0, 0.8, 0.8], "moment_of_the_cell_muB": 3.0, "highest_filled_and_lowest_empty_level_on_the_mesh_from_the_vacuum_eV": [-4.06, -3.72], "binding_within_the_cluster_lifted_off_and_frozen_eV": 3.15, "binding_of_that_frozen_cluster_to_the_slab_eV": 0.52, "distance_to_its_periodic_image_ang": 8.7, "atoms_from_its_middle_ang": ["In 0.15 0.08 1.59", "In -0.06 -1.75 -0.72", "In -0.09 1.67 -0.87"], "nearest_slab_atoms_ang": ["H -0.14 -0.14 -2.61", "H 1.87 3.25 -2.60", "H -2.13 3.25 -2.60", "H 1.82 -3.48 -2.61", "H -2.08 -3.48 -2.61"]}, "reacted": {"shape": "planar", "distances_between_neighbours_ang": [2.92, 3.05], "each_atom's_nearest_in_the_slab_ang": ["H 2.14", "H 2.21", "H 2.13"], "heights_over_the_clean_slab's_highest_atom_but_H_ang": [2.76, 2.83, 3.22], "slab_bonds_parted": {"H–Si": 1}, "largest_move_of_a_slab_atom_but_H_ang": 0.21, "bader_charge_e": 1.05, "atoms'_Hirshfeld_moments_muB": [-0.2, -0.3, -0.2], "moment_of_the_cell_muB": -1.0, "highest_filled_and_lowest_empty_level_on_the_mesh_from_the_vacuum_eV": [-3.89, -3.34], "distance_to_its_periodic_image_ang": 7.5, "atoms_from_its_middle_ang": ["In 1.31 -1.78 -0.17", "In -1.31 -0.48 -0.11", "In 0.00 2.25 0.28"], "nearest_slab_atoms_ang": ["H 0.76 0.27 0.12", "H 1.75 2.43 -1.46", "H -2.16 2.49 -1.49", "H 3.71 -0.87 -1.45", "Si -0.15 -0.92 -2.73", "H 1.75 -4.37 -1.47", "H -4.04 -0.92 -1.45"]}}, "lone_adatom": {"binding_against_the_free_atom_eV": {"r²SCAN+rVV10": 0.76, "PBEsol": 1.09, "rev-vdW-DF2": 0.79}, "in_r²SCAN+rVV10": {"each_atom's_nearest_in_the_slab_ang": ["H 2.55, H 2.55, H 2.56"], "heights_over_the_clean_slab's_highest_atom_but_H_ang": [2.26], "largest_move_of_a_slab_atom_but_H_ang": 0.06, "bader_charge_e": 0.49, "atoms'_Hirshfeld_moments_muB": [0.3], "moment_of_the_cell_muB": 1.0, "highest_filled_and_lowest_empty_level_on_the_mesh_from_the_vacuum_eV": [-3.39, -3.23]}}, "free_atom's_unpaired_electrons": {"r²SCAN+rVV10": 1.0, "PBEsol": 1.0, "rev-vdW-DF2": 1.0, "HSE06+D3(BJ)": 1.0}, "clean_slab_in_r²SCAN+rVV10": {"band_edges_from_the_vacuum_on_a_3x3_mesh_through_Gamma_eV": [-4.92, -3.63]}, "other_runs": "Those of the lone adatom, the clean slab and the other references are in this pair's record of two atoms, and each smaller cluster's in its own.", "notes_on_the_results": {"doubts": ["With 2 and 3 In a reacted structure lies lower in r²SCAN+rVV10, so the intact ones that the energies use are only metastable.", "The program questioned the state or energy of the lone adatom in HSE06+D3(BJ) (dispersion_reference_change) and the flat cluster of 2 in HSE06+D3(BJ) (dispersion_reference_change)."]}, "run_times": ["relaxations with a learned potential, and not DFT, 4 runs (75 atoms): 1 to 8 s each on one shared H100.", "search for a cluster's structures on the learned potential PET-MAD-S v1.6.0 (75 atoms): 463 s on 8 vCPUs (AMD EPYC).", "search for a cluster's structures on the learned potential PET-OMat-S v1.0.0 (75 atoms): 377 s on 8 vCPUs (AMD EPYC).", "r²SCAN+rVV10 points of a first look at a cluster, in the DFT code, 10 runs (75 atoms): 53 to 145 s each on 8 vCPUs (AMD EPYC, AMD EPYC 9755, Intel Xeon).", "r²SCAN+rVV10 points of a first look at a cluster (first steps chosen on PET-MAD-S v1.6.0, corrected to them), in the DFT code, 3 runs (75 atoms): 125 to 188 s each on 8 vCPUs (AMD EPYC 9755, Intel Xeon).", "r²SCAN+rVV10 points of a first look at a cluster (first steps chosen on PET-OMat-S v1.0.0, corrected to them), in the DFT code, 5 runs (75 atoms): 99 to 165 s each on 8 vCPUs (AMD EPYC 9755, Intel Xeon).", "r²SCAN+rVV10 points that relax a cluster (first steps chosen on PET-OMat-S v1.0.0, corrected to them), in the DFT code, 5 runs (75 atoms): 32 to 157 s each on 8 vCPUs (AMD EPYC, AMD EPYC 9755, Intel Xeon).", "r²SCAN+rVV10 points that relax a cluster, in the DFT code, 4 runs (75 atoms): 25 to 167 s each on 8 vCPUs (AMD EPYC, AMD EPYC 9755, Intel Xeon).", "r²SCAN+rVV10 points that relax a cluster, with the search for lower states (first steps chosen on PET-OMat-S v1.0.0, corrected to them), in the DFT code, 2 runs (75 atoms): 403 to 536 s each on 16 vCPUs (Intel Xeon).", "r²SCAN+rVV10 points that relax a cluster, with the search for lower states, in the DFT code, 2 runs (75 atoms): 317 to 1,646 s each on 16 vCPUs (AMD EPYC, Intel Xeon).", "PBEsol points that relax a cluster, with the search for lower states (first steps chosen on PET-OMat-S v1.0.0, corrected to them), in the DFT code (75 atoms): 212 s on 16 vCPUs (Intel Xeon 6975P-C).", "rev-vdW-DF2 points that relax a cluster, with the search for lower states (first steps chosen on PET-OMat-S v1.0.0, corrected to them), in the DFT code (75 atoms): 151 s on 16 vCPUs (AMD EPYC).", "r²SCAN+rVV10 single points of a cluster lifted off its slab, with the search for lower states, in the DFT code, 2 runs (3 atoms): 102 to 154 s each on 8 vCPUs (AMD EPYC, AMD EPYC 9755).", "PBEsol points that relax a cluster, with the search for lower states, in the DFT code (75 atoms): 490 s on 16 vCPUs (Intel Xeon Platinum 8488C).", "rev-vdW-DF2 points that relax a cluster, with the search for lower states, in the DFT code (75 atoms): 204 s on 16 vCPUs (AMD EPYC)."]}